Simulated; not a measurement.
{"reaction": "ReCl5 + Si2H6 → Re(SiH3)Cl4 + SiH3Cl", "what": "Silylation in the gas: Cl on Re changes places with SiH3 on the Si of Si2H6.", "about": "One reaction of two uncharged molecules in the gas. The first is a precursor for atomic layer or chemical vapour deposition, a fragment of one or the product of its earlier exchanges, and the other a co-reactant, etchant, by-product or radical that it may meet. Such reactions run where doses overlap, and are only analogues of those on a surface. The reaction was listed by rule, so the same pair may react faster in another way, and its molecules may never have been made. Each is taken as a monomer, though some, such as BH3 and many of Al's, dimerise. Formulas show which atoms are joined, and no multiple bonds.", "method": {"program": "PySCF 2.15.1, in Gaussian basis sets with density fitting. Elements beyond Kr have scalar-relativistic core potentials, and lighter ones no relativity.", "search": "The learned potential OrbMol-v2 searched each molecule's shapes, conformers and spins. It sought the path from random guesses with the bonds half made, and by drawing the free molecules together, and followed each saddle down on both sides. Isomers of one complex are taken to interconvert freely.", "structures": "The lowest few forms of each molecule and the lowest path's saddles were relaxed in ωB97X-D3(BJ), in def2-TZVP with def2-SVP on C and H. So were that path's intermediates, and the reactants' complex and the deepest one where the potential binds them by over 34 kJ/mol, in one whole spin. That functional also gave the harmonic vibrations (by finite differences), the dipoles, the Mayer bond orders and the Hirshfeld charges, whose free atoms are spherical, spin-restricted Hartree–Fock ones. A structure that is marked as repeated is ωB97X-V's instead, as are its vibrations.", "energies": "Single points on those structures in def2-TZVPD, with no counterpoise correction. ωB97M-V is the main method, and each molecule has the spin that is lowest in it. Open shells are unrestricted, and so is a singlet saddle, pair's complex or molecule with a partly filled d shell, where ωB97X-D3(BJ) finds that lower. Those states were tested for stability only in that functional, from which the others start. The d⁰ molecules of Cr, Ru and Os were tested too, unless a doubt says otherwise, but are taken as open shells only where all four functionals prefer that by 8 kJ/mol or more, since exact exchange favours it. Other singlet molecules are restricted and untested. r²SCAN has no exact exchange, and usually puts barriers too low. Spin–orbit coupling is left out, but for the levels of free O, OH and halogen atoms, which are from separate first-order PBE0 runs in our DFT code.", "CCSD(T)": "On restricted Hartree–Fock orbitals with a frozen core, in def2-TZVPP, plus MP2's change on going to def2-QZVPP. It isn't extrapolated to a complete basis. Transition metals' outer s and p shells, and the d shells of Ga to Br and In to I, are correlated in these valence bases with no counterpoise correction, which overbinds their saddles and complexes (by up to 26 kJ/mol, or 39%, in a few tests in MP2).", "thermal_terms": "Ideal gases at 1 bar, of rigid rotors with unscaled harmonic vibrations, each in one conformer. The entropy of modes under about 100 cm⁻¹ is damped by Grimme's formula. All the methods share these terms.", "rates": "Transition-state theory from the free reactants over each saddle, with Eckart's tunnelling. That is in series with their meeting, as hard spheres 5 Å across, and with the products' parting, by detailed balance with such a meeting (or for a single product, with its falling apart at kT/h). They're forward rates, in the limit of high pressure, with any complex in a steady state. An error of 10 kJ/mol changes one eightfold at 300 °C. The shared entropies' error can be tenfold too, and isn't in the spread."}, "known_errors": ["Against measurements on small molecules, ωB97M-V missed three of our five marks. Its reaction enthalpies are off by 7 kJ/mol on average (8%) in 27 cases with no transition metal, which passed, and by 20 (24%) in 14 with one, which missed. Its 16 rates of abstraction are off threefold on average, which passed. Its 12 other rates are off twentyfold, and their changes between like cases by 106%, which missed. The worst are its only two of transition metals: Ti(NMe2)4 with NH3 is ten million times too slow, for no known reason, and Fe(CO)4 with H2, which changes spin, 20,000 times too fast. Its 20 activation energies are off by 7 kJ/mol (42%), which missed. In that order CCSD(T), which lacks that Ti case, is off by 6%, 16%, elevenfold, eightfold and 21%. Four more cases have no calculated rate. Nearly all the rates are of silanes and germanes, and none is of Mo, W, Ru, Rh or Ir, nor of an exchange between centres, a silylation, an addition to an oxo or a transfer of O.", "In 47 random cases with a rate, most of them small, a separate search from other random starts gave one over ten times higher in 1 (2%), by 300,000 times, and over ten times lower in 2.", "DFT refines only the potential's lowest saddle for a stage, unless that fails. "], "molecules": {"ReCl5": {"spin": "triplet", "other_spins_over_it_kJ_mol": {"singlet, as one determinant that mixes spins (⟨S²⟩ is 1.00 in ωB97M-V), so the pure spin's gap can be twice this": {"ωB97M-V": 32.3, "PW6B95-D3(BJ)": 27.5, "PBE0-D3(BJ)": 29.9, "r²SCAN-D4": 32.7}}, "reacting_bonds": ["Re–Cl 2.29 Å, order 1.04"], "charges_e": ["Re +0.46"], "dipole_D": 0.01, "symmetry_number": 6}, "Si2H6": {"spin": "singlet", "reacting_bonds": ["Si–Si 2.33 Å, order 0.95"], "charges_e": ["Si +0.20"], "dipole_D": 0.0, "symmetry_number": 6}, "Re(SiH3)Cl4": {"spin": "triplet", "other_spins_over_it_kJ_mol": {"singlet, as one determinant that mixes spins (⟨S²⟩ is 1.01 in ωB97M-V), so the pure spin's gap can be twice this": {"ωB97M-V": 32.3, "PW6B95-D3(BJ)": 28.6, "PBE0-D3(BJ)": 30.7, "r²SCAN-D4": 33.6}}, "reacting_bonds": ["Re–Si 2.48 Å, order 0.94"], "charges_e": ["Re +0.35"], "dipole_D": 1.48, "symmetry_number": 2}, "SiH3Cl": {"spin": "singlet", "reacting_bonds": ["Si–Cl 2.05 Å, order 1.13"], "charges_e": ["Si +0.34"], "dipole_D": 1.34, "symmetry_number": 3}}, "reaction_enthalpy_at_298_K_kJ_mol": {"ωB97M-V": -73.0, "PW6B95-D3(BJ)": -60.1, "PBE0-D3(BJ)": -55.5, "r²SCAN-D4": -48.3, "CCSD(T)": -62.8, "range": "24.7 kJ/mol, 41% of their mean size", "signs": "agree"}, "of_which_zero_point_kJ_mol": 1.9, "reaction_entropy_at_298_K_J_mol_K": 19.8, "ωB97M-V_reaction_free_energy_at_1_bar_kJ_mol": {"100 °C": -79.8, "200 °C": -80.8, "300 °C": -81.6, "400 °C": -82.3}, "paths": [{"whole_spin": "triplet", "tries": 216, "path": "The lowest found. A lower one may exist.", "stages": [{"repeated": "So it was repeated in ωB97X-V, which gave any structure and vibrations here. ", "saddle_between": "the reactants' complex and an intermediate with both the old and the new bonds, by descents in DFT", "imaginary_mode_cm-1": "286i", "enthalpy_over_the_free_reactants_at_298_K_kJ_mol": {"ωB97M-V": 84.6, "PW6B95-D3(BJ)": 66.6, "PBE0-D3(BJ)": 66.2, "r²SCAN-D4": 69.4, "range": "18.4 kJ/mol, 26% of their mean size", "signs": "agree"}, "of_which_zero_point_kJ_mol": 5.0, "entropy_at_298_K_J_mol_K": -171.6, "parting": ["Re–Cl 2.53 Å, order 0.55", "Si–Si 2.34 Å, order 0.78"], "forming": ["Re–Si 2.73 Å, order 0.52", "Si–Cl 2.34 Å, order 0.62"], "other_bonds_between_the_two": ["Re–H 1.78 Å, order 0.45"], "charge_on_the_first_reactants_atoms_e": -0.13, "spin_on_them": 1.58, "structure_Å": "Re 0.00 0.00 0.00; Cl -2.19 -0.58 0.03; Cl 0.74 -1.00 1.88; Cl 1.96 0.53 -1.01; Cl -0.21 1.92 1.22; Cl 0.39 -2.33 -0.91; Si -0.30 -1.73 -3.07; H 1.00 -2.07 -3.67; H -1.39 -2.72 -3.07; H -0.85 -0.79 -4.23; Si -0.78 0.51 -2.56; H 0.10 1.38 -3.36; H -2.22 0.76 -2.78; H -0.61 1.26 -1.10"}]}], "rates": {"°C": [100, 200, 300, 400], "log10_rate_constant_cm3_per_molecule_and_s": {"ωB97M-V": [-27.3, -24.6, -22.9, -21.6], "PW6B95-D3(BJ)": [-24.7, -22.6, -21.2, -20.2], "PBE0-D3(BJ)": [-24.7, -22.6, -21.2, -20.2], "r²SCAN-D4": [-25.1, -23.0, -21.5, -20.5], "range": [2.6, 2.0, 1.7, 1.4]}, "ωB97M-V_log10_chance_per_collision": [-17.7, -15.2, -13.5, -12.3], "ωB97M-V_limited_at_300_°C_by": "a saddle", "ωB97M-V_tunnelling_factor_at_the_highest_saddle": [1.1, 1.0, 1.0, 1.0]}, "doubts": ["An open 5d shell has strong spin–orbit coupling, which is left out, and can move these energies by tens of kJ/mol.", "Some of these results are doubtful; see the notes after them."], "notes_on_the_results": {"doubts": ["DFT didn't confirm the potential's lowest saddle for a stage of the triplet path, so the one given is from its next, which was up to 39 kJ/mol higher.", "In DFT the triplet path stops at an intermediate, and the rest of the way wasn't followed, so a higher saddle may have been missed."]}, "run_times": ["search over shapes, conformers and spins, with the learned potential OrbMol-v2, 4 runs (5 to 9 atoms): 12 to 36 s each on 4 vCPUs (AMD EPYC, Intel Xeon).", "ωB97X-D3(BJ) relaxations and vibrations, and single points in four functionals, in PySCF (6 atoms): 3,505 s on 16 vCPUs (AMD EPYC).", "ωB97X-D3(BJ) relaxations and vibrations, and single points in four functionals, in PySCF, 2 runs (5 to 8 atoms): 37 to 60 s each on 4 vCPUs (AMD EPYC).", "ωB97X-D3(BJ) relaxations and vibrations, and single points in four functionals, in PySCF (9 atoms): 7,852 s on 8 vCPUs (AMD EPYC).", "search for a reaction's path, with the learned potential OrbMol-v2, 2 runs (14 atoms): 328 to 456 s each on 16 vCPUs (AMD EPYC, Intel Xeon).", "ωB97X-D3(BJ) saddle search and vibrations, and single points in four functionals, in PySCF (14 atoms): 14,145 s on 16 vCPUs (AMD EPYC).", "ωB97X-V saddle search and vibrations, and single points in four functionals, in PySCF (14 atoms): 23,801 s on 32 vCPUs (AMD EPYC).", "ωB97X-D3(BJ) relaxation of a complex, its vibrations, and single points in four functionals, in PySCF, 2 runs (14 atoms): 3,246 to 3,679 s each on 16 vCPUs (AMD EPYC).", "ωB97X-V relaxation of a complex, its vibrations, and single points in four functionals, in PySCF, 2 runs (14 atoms): 1,933 to 2,526 s each on 32 vCPUs (AMD EPYC, Intel Xeon).", "CCSD(T) in a triple-zeta basis, and MP2 in that and a quadruple-zeta one, in PySCF, 2 runs (6 to 9 atoms): 4,475 to 9,145 s each on 16 vCPUs (AMD EPYC).", "CCSD(T) in a triple-zeta basis, and MP2 in that and a quadruple-zeta one, in PySCF, 2 runs (5 to 8 atoms): 24 to 59 s each on 4 vCPUs (AMD EPYC)."]}